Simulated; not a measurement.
{"material": "Fd-3m Si(111) on Pmc2₁ ScAlN₂(010) [wurtzite (10-10)]", "family": "junctions of semiconductors and insulators", "design": {"substrate": "ScAlN2", "film": "Si", "fit": 1}, "method": "One abrupt interface between two stoichiometric slabs in vacuum, at 0 K, with the film strained to the substrate. Indices are on the axes of each space group's standard setting. Each crystal was relaxed beforehand in r²SCAN+rVV10 in VASP. The learned potential PET-MAD ranked its faces and endings, and with D3 chose the arrangement, and but for magnetic metals and some other magnets set the film's thinning and inner displacements and each slab's far face, which DFT holds as they are. r²SCAN+rVV10 in our DFT code (PAW, 480 eV, dipole correction) relaxed up to 6 Å on each side of the interface, and the same atoms of each slab alone, for up to three pairs of endings. The values are those of the pair with the highest work of separation less the cost of its two cuts, which is the potential's less what the bare slabs gain in DFT. A bare slab of diamond, Si, Ge or SiC is then run again, as a single point, from parallel and opposed spins on its atoms that lack a fourth neighbour. If that lowers it by over 0.02 J/m², the joined cell is run from the same start. A cell that spin lowers by over 0.005 J/m², and leaves with a force of over 0.3 eV/Å, is relaxed again with it, and each cell's lowest state counts. That is done for the first pair of endings, and for any other that trails it by less than the first's bare slabs gain plus 0.15 J/m², and their ranking then counts each joined cell's gain too. Band edges are those of the unstrained bulk crystals in HSE06, plus any spin–orbit shift, lined up by the atoms' potentials in each slab's middle, and followed to the interface along any field there.", "check_against_measurements": {"summary": "The valence offsets were compared with published measurements on 103 pairs, whatever face was measured, and the conduction offsets on 40, many of them derived from measured gaps. They were 0.91 and 0.93 eV off (root mean square). Half of the valence offsets were within 0.38 eV, but 19 missed by over 1 eV, and the worst by 3.9 eV. Sorted afterwards, those with a face that is said to be made neutral by a partly filled plane, or with a warning of a field, did no better than predicting no change, and those with a gap of over 6 eV were about 1.2 eV off. The work and the dipole are unchecked. About a fifth of the library was added after this comparison: most of its magnets, ordered alloys and semimetals, every crystal of over 24 atoms, and those with Pr, Nd or a noble gas.", "properties": {"valence offset": {"bar": "missed, with a mean error in a change of 0.92 eV, against a bar of 0.35 and 1.76 for predicting no change", "least_change_taken_as_resolved": "0.95 eV"}, "conduction offset": {"bar": "missed, with a mean error in a change of 0.70 eV, against a bar of 0.35 and 1.42 for predicting no change", "least_change_taken_as_resolved": "0.95 eV"}}}, "known_limit": "Our DFT code often warns that a k-mesh, which is shifted off Γ, lacks the crystal's symmetry. For 107 bulk crystals with that warning, the HSE06 gaps were within 0.1 eV of VASP's. Its effect on the slabs is untested.", "warnings": ["Under this face, ScAlN₂'s ordered cell has planes with unlike shares of Sc and Al, where a random alloy's are alike. So its bare levels and the values belong to this ordering and ending, and needn't be the alloy's.", "ScAlN₂ is a small ordered cell, which stands for a crystal whose mixed atoms are usually disordered. Its gap and band edges may differ from a random one's by a few tenths of an eV.", "Nothing tests how far the two crystals would react in time, or whether this interface could be grown. Other faces, endings or oxygen contents can give very different values."], "caution": "Some of these results are doubtful; see the notes after them.", "substrate": {"formula": "ScAlN2", "space_group": "Pmc2_1", "lattice_lengths_A": [3.322, 5.916, 4.934], "face": "(010)", "cells_in_the_ending": 1, "outer_planes_before_relaxing": "ScN, AlN at 1.0 Å, AlN at 2.8 Å", "on_the_relaxed_bare_face": "each element's outermost atom lies at a depth of 0.0 Å for Sc, 0.0 Å for N and 0.9 Å for Al", "hse06_gap_eV": 4.21, "r2scan_rvv10_gap_without_spin_orbit_coupling_eV": 3.37, "spin_orbit_coupling_included": false, "bare_ionisation_energy_eV": 4.51, "bare_electron_affinity_eV": 0.3}, "film": {"formula": "Si", "space_group": "Fd-3m", "lattice_lengths_A": [5.431, 5.431, 5.431], "face": "(111)", "cells_in_the_ending": 1, "outer_planes_before_relaxing": "Si, Si at 0.8 Å", "note": "The lattice lengths are the unstrained crystal's, and the bare levels the strained film's.", "hse06_gap_eV": 1.12, "r2scan_rvv10_gap_without_spin_orbit_coupling_eV": 0.72, "spin_orbit_coupling_included": false, "bare_ionisation_energy_eV": 5.22, "bare_electron_affinity_eV": 4.11}, "fit": "5 cells of Si(111) on 4 of ScAlN₂(010), with [1-21] along [100], in 65.6 Å² and 213 atoms; the film is strained by +2.8% and −0.1% in the plane and −0.5% along its normal", "values": {"valence_offset_eV": 2.14, "conduction_offset_eV": -0.95, "work_of_separation_J_per_m2": 2.12, "shortest_distance_across_A": 1.8, "interface_dipole_eV": 2.85, "alignment": "straddling (type I), with the lower conduction edge in Si and the higher valence edge in Si"}, "standard_errors": {}, "definitions": {"valence_offset_eV": "The film's valence edge less the substrate's.", "conduction_offset_eV": "The film's conduction edge less the substrate's.", "work_of_separation_J_per_m2": "The energy to part the interface into two relaxed slabs, with the film still strained.", "shortest_distance_across_A": "The shortest distance between an atom of the substrate and one of the film.", "interface_dipole_eV": "How far joining raises the film's levels against the substrate's, from where a common vacuum level puts them."}, "search": ["the learned potential PET-MAD, with D3's dispersion, relaxed 32 placings, and has a work of separation of 2.36 J/m² for this one", "ScAlN₂ ends, before relaxing and in one cell of its face, in ScN, AlN at 1.0 Å, AlN at 2.8 Å", "Si ends, before relaxing and in one cell of its face, in Si, Si at 0.8 Å", "ScAlN₂'s indices are on its ordered cell's axes, and its (010) is the (10-10) face of its parent wurtzite", "the far face of Si, away from the interface, is capped with hydrogen, which the count of atoms includes"], "other_endings": [], "bonding": "shortest distance across 1.80 Å (Si–N, the film's atom first); contacts within 1.17 times their covalent radii and 0.7 Å of both atoms' shortest: Si–N 4.6 per nm² at 1.80–1.84 Å, Si–Sc 9.2 per nm² at 2.56–3.17 Å", "structure": {"cell_A": [[-6.643, 0.0, 0.0], [-3.322, -9.868, 0.0], [0.0, 0.0, 61.44]], "symbols": "Sc N Al N N Al N Sc Sc N Al N N Al N Sc Sc N Al N N Al N Sc Sc N Al N N Al N Sc Sc N Al N N Al N Sc Sc N Al N N Al N Sc Sc N Al N N Al N Sc Sc N Al N N Al N Sc Sc N Al N N Al N Sc Sc N Al N N Al N Sc Sc N Al N N Al N Sc Sc N Al N N Al N Sc Sc N Al N N Al N Sc Sc N Al N N Al N Sc Sc N Al N N Al N Sc Sc N Al N N Al N Sc Si Si Si Si Si Si Si Si Si Si Si Si Si Si Si Si H Si Si Si Si Si Si Si Si Si Si Si Si Si Si Si Si H Si Si Si Si Si Si Si Si Si Si Si Si Si Si Si Si H Si Si Si Si Si Si Si Si Si Si Si Si Si Si Si Si H Si Si Si Si Si Si Si Si Si Si Si Si Si Si Si Si H", "substrate_atoms": 128, "positions_from_the_learned_potential_A": [[-6.65, -4.96, 6.95], [-6.65, -2.07, 6.97], [-4.99, -2.5, 7.81], [-4.99, -4.42, 7.95], [-4.99, -1.96, 9.62], [-4.99, -0.09, 9.74], [-6.65, -4.63, 10.65], [-6.65, -2.46, 10.69], [-6.64, -4.93, 12.76], [-6.64, -2.16, 12.81], [-4.98, -2.56, 13.74], [-4.98, -4.44, 13.86], [-4.98, -1.97, 15.51], [-4.98, -0.09, 15.63], [-6.64, -4.63, 16.56], [-6.64, -2.46, 16.6], [-6.64, -4.93, 18.68], [-6.64, -2.16, 18.73], [-4.98, -2.56, 19.65], [-4.98, -4.44, 19.77], [-4.98, -1.97, 21.42], [-4.98, -0.09, 21.54], [-6.64, -4.63, 22.47], [-6.64, -2.46, 22.52], [-6.63, -4.9, 24.6], [-6.64, -2.18, 24.66], [-4.96, -2.59, 25.52], [-4.96, -4.46, 25.76], [-4.92, -1.96, 27.26], [-4.98, -0.1, 27.36], [-6.6, -4.75, 28.55], [-6.65, -2.22, 28.28], [-3.33, -4.96, 6.95], [-3.33, -2.07, 6.97], [-1.67, -2.5, 7.81], [-1.67, -4.42, 7.95], [-1.67, -1.96, 9.62], [-1.67, -0.09, 9.74], [-3.33, -4.63, 10.65], [-3.33, -2.46, 10.69], [-3.32, -4.93, 12.76], [-3.32, -2.16, 12.81], [-1.66, -2.56, 13.74], [-1.66, -4.44, 13.86], [-1.66, -1.97, 15.51], [-1.66, -0.09, 15.63], [-3.32, -4.63, 16.56], [-3.32, -2.46, 16.6], [-3.32, -4.93, 18.68], [-3.32, -2.16, 18.73], [-1.66, -2.56, 19.65], [-1.66, -4.44, 19.77], [-1.66, -1.97, 21.42], [-1.66, -0.09, 21.54], [-3.32, -4.63, 22.47], [-3.32, -2.46, 22.52], [-3.31, -4.93, 24.59], [-3.32, -2.2, 24.62], [-1.68, -2.59, 25.53], [-1.65, -4.46, 25.76], [-1.77, -1.97, 27.28], [-1.68, -0.1, 27.33], [-3.27, -4.45, 28.55], [-3.35, -2.19, 28.47], [-3.33, -0.03, 6.95], [-6.65, -7.01, 6.97], [-4.99, -7.44, 7.81], [-4.99, -9.36, 7.95], [-4.99, -6.9, 9.62], [-4.99, -5.02, 9.74], [-6.65, -9.56, 10.65], [-6.65, -7.4, 10.69], [-6.64, -9.86, 12.76], [-6.64, -7.09, 12.81], [-4.98, -7.49, 13.74], [-4.98, -9.37, 13.86], [-4.98, -6.9, 15.51], [-4.98, -5.03, 15.63], [-6.64, -9.56, 16.56], [-6.64, -7.4, 16.6], [-6.64, -9.86, 18.68], [-6.64, -7.09, 18.73], [-4.98, -7.49, 19.65], [-4.98, -9.37, 19.77], [-4.98, -6.9, 21.42], [-4.98, -5.03, 21.54], [-6.64, -9.56, 22.47], [-6.64, -7.4, 22.52], [-3.32, -0.03, 24.53], [-6.64, -7.03, 24.63], [-5.01, -7.44, 25.53], [-5.02, -9.32, 25.61], [-5.01, -6.89, 27.35], [-4.93, -5.02, 27.53], [-6.62, -9.61, 28.45], [-6.66, -7.35, 28.45], [-6.65, -0.03, 6.95], [-3.33, -7.01, 6.97], [-8.31, -7.44, 7.81], [-8.31, -9.36, 7.95], [-8.31, -6.9, 9.62], [-8.31, -5.02, 9.74], [-3.33, -9.56, 10.65], [-3.33, -7.4, 10.69], [-3.32, -9.86, 12.76], [-3.32, -7.09, 12.81], [-8.3, -7.49, 13.74], [-8.3, -9.37, 13.86], [-8.3, -6.9, 15.51], [-8.3, -5.03, 15.63], [-3.32, -9.56, 16.56], [-3.32, -7.4, 16.6], [-3.32, -9.86, 18.68], [-3.32, -7.09, 18.73], [-8.3, -7.49, 19.65], [-8.3, -9.37, 19.77], [-8.3, -6.9, 21.42], [-8.3, -5.03, 21.54], [-3.32, -9.56, 22.47], [-3.32, -7.4, 22.52], [-3.32, -9.85, 24.57], [-3.32, -7.07, 24.66], [-8.28, -7.45, 25.52], [-8.26, -9.33, 25.64], [-8.29, -6.89, 27.32], [-8.31, -5.02, 27.53], [-3.34, -9.73, 28.11], [-3.32, -7.69, 28.2], [-4.1, -1.74, 53.0], [-5.19, -3.71, 52.26], [-5.18, -3.71, 49.91], [-6.27, -1.74, 49.15], [-6.26, -1.74, 46.8], [-4.03, -1.74, 46.04], [-4.04, -1.74, 43.68], [-5.14, -3.71, 42.92], [-5.15, -3.71, 40.56], [-6.24, -1.74, 39.8], [-6.26, -1.74, 37.44], [-4.03, -1.74, 36.68], [-4.0, -1.75, 34.34], [-5.08, -3.75, 33.66], [-5.1, -3.67, 31.37], [-6.07, -1.68, 30.72], [-4.11, -1.73, 54.49], [-7.42, -3.71, 53.0], [-8.51, -5.68, 52.26], [-8.51, -5.69, 49.91], [-2.95, -3.71, 49.15], [-2.94, -3.71, 46.8], [-7.35, -3.71, 46.04], [-7.37, -3.71, 43.68], [-8.46, -5.68, 42.92], [-8.47, -5.69, 40.56], [-2.92, -3.71, 39.8], [-2.94, -3.71, 37.44], [-7.35, -3.71, 36.68], [-7.34, -3.66, 34.33], [-8.4, -5.64, 33.67], [-8.41, -5.7, 31.37], [-3.07, -4.14, 30.3], [-7.43, -3.71, 54.49], [-7.42, -7.66, 53.0], [-8.51, -9.63, 52.26], [-8.51, -9.63, 49.91], [-2.95, -7.66, 49.15], [-2.94, -7.66, 46.8], [-7.35, -7.66, 46.04], [-7.37, -7.66, 43.68], [-8.46, -9.63, 42.92], [-8.47, -9.63, 40.56], [-2.92, -7.66, 39.8], [-2.94, -7.66, 37.44], [-7.35, -7.66, 36.68], [-7.33, -7.64, 34.35], [-8.4, -9.63, 33.67], [-8.39, -9.6, 31.38], [-2.77, -7.65, 30.71], [-7.43, -7.65, 54.49], [-4.1, -5.68, 53.0], [-5.19, -7.66, 52.26], [-5.18, -7.66, 49.91], [-6.27, -5.68, 49.15], [-6.26, -5.69, 46.8], [-4.03, -5.68, 46.04], [-4.04, -5.69, 43.68], [-5.14, -7.66, 42.92], [-5.15, -7.66, 40.56], [-6.24, -5.68, 39.8], [-6.26, -5.69, 37.44], [-4.03, -5.68, 36.68], [-4.02, -5.73, 34.33], [-5.15, -7.64, 33.42], [-5.14, -7.57, 30.99], [-6.4, -5.24, 30.27], [-4.11, -5.68, 54.49], [-4.1, -9.63, 53.0], [-1.87, -1.74, 52.26], [-1.86, -1.74, 49.91], [-6.27, -9.63, 49.15], [-6.26, -9.63, 46.8], [-4.03, -9.63, 46.04], [-4.04, -9.63, 43.68], [-1.81, -1.74, 42.92], [-1.83, -1.74, 40.56], [-6.24, -9.63, 39.8], [-6.26, -9.63, 37.44], [-4.03, -9.63, 36.68], [-4.05, -9.63, 34.25], [-1.82, -1.75, 33.42], [-1.81, -1.83, 31.0], [-6.31, -9.64, 30.25], [-4.11, -9.63, 54.49]], "relaxed_positions_A": [[-6.65, -4.96, 6.95], [-6.65, -2.07, 6.97], [-4.99, -2.5, 7.81], [-4.99, -4.42, 7.95], [-4.99, -1.96, 9.62], [-4.99, -0.09, 9.74], [-6.65, -4.63, 10.65], [-6.65, -2.46, 10.69], [-6.64, -4.93, 12.76], [-6.64, -2.16, 12.81], [-4.98, -2.56, 13.74], [-4.98, -4.44, 13.86], [-4.98, -1.97, 15.51], [-4.98, -0.09, 15.63], [-6.64, -4.63, 16.56], [-6.64, -2.46, 16.6], [-6.64, -4.93, 18.68], [-6.64, -2.16, 18.73], [-4.98, -2.56, 19.65], [-4.98, -4.44, 19.77], [-4.98, -1.97, 21.42], [-4.98, -0.09, 21.54], [-6.64, -4.63, 22.47], [-6.64, -2.46, 22.52], [-6.66, -4.91, 24.61], [-6.68, -2.17, 24.65], [-4.99, -2.58, 25.54], [-4.99, -4.46, 25.75], [-4.97, -1.97, 27.27], [-5.03, -0.1, 27.4], [-6.63, -4.68, 28.53], [-6.7, -2.26, 28.3], [-3.33, -4.96, 6.95], [-3.33, -2.07, 6.97], [-1.67, -2.5, 7.81], [-1.67, -4.42, 7.95], [-1.67, -1.96, 9.62], [-1.67, -0.09, 9.74], [-3.33, -4.63, 10.65], [-3.33, -2.46, 10.69], [-3.32, -4.93, 12.76], [-3.32, -2.16, 12.81], [-1.66, -2.56, 13.74], [-1.66, -4.44, 13.86], [-1.66, -1.97, 15.51], [-1.66, -0.09, 15.63], [-3.32, -4.63, 16.56], [-3.32, -2.46, 16.6], [-3.32, -4.93, 18.68], [-3.32, -2.16, 18.73], [-1.66, -2.56, 19.65], [-1.66, -4.44, 19.77], [-1.66, -1.97, 21.42], [-1.66, -0.09, 21.54], [-3.32, -4.63, 22.47], [-3.32, -2.46, 22.52], [-3.34, -4.93, 24.6], [-3.35, -2.19, 24.61], [-1.72, -2.59, 25.55], [-1.68, -4.46, 25.75], [-1.82, -1.97, 27.28], [-1.71, -0.1, 27.34], [-3.29, -4.48, 28.53], [-3.4, -2.19, 28.51], [-3.33, -0.03, 6.95], [-6.65, -7.01, 6.97], [-4.99, -7.44, 7.81], [-4.99, -9.36, 7.95], [-4.99, -6.9, 9.62], [-4.99, -5.02, 9.74], [-6.65, -9.56, 10.65], [-6.65, -7.4, 10.69], [-6.64, -9.86, 12.76], [-6.64, -7.09, 12.81], [-4.98, -7.49, 13.74], [-4.98, -9.37, 13.86], [-4.98, -6.9, 15.51], [-4.98, -5.03, 15.63], [-6.64, -9.56, 16.56], [-6.64, -7.4, 16.6], [-6.64, -9.86, 18.68], [-6.64, -7.09, 18.73], [-4.98, -7.49, 19.65], [-4.98, -9.37, 19.77], [-4.98, -6.9, 21.42], [-4.98, -5.03, 21.54], [-6.64, -9.56, 22.47], [-6.64, -7.4, 22.52], [-3.36, -0.03, 24.55], [-6.68, -7.03, 24.62], [-5.04, -7.45, 25.55], [-5.05, -9.33, 25.61], [-5.08, -6.89, 27.35], [-4.96, -5.02, 27.54], [-6.64, -9.6, 28.45], [-6.71, -7.36, 28.52], [-6.65, -0.03, 6.95], [-3.33, -7.01, 6.97], [-8.31, -7.44, 7.81], [-8.31, -9.36, 7.95], [-8.31, -6.9, 9.62], [-8.31, -5.02, 9.74], [-3.33, -9.56, 10.65], [-3.33, -7.4, 10.69], [-3.32, -9.86, 12.76], [-3.32, -7.09, 12.81], [-8.3, -7.49, 13.74], [-8.3, -9.37, 13.86], [-8.3, -6.9, 15.51], [-8.3, -5.03, 15.63], [-3.32, -9.56, 16.56], [-3.32, -7.4, 16.6], [-3.32, -9.86, 18.68], [-3.32, -7.09, 18.73], [-8.3, -7.49, 19.65], [-8.3, -9.37, 19.77], [-8.3, -6.9, 21.42], [-8.3, -5.03, 21.54], [-3.32, -9.56, 22.47], [-3.32, -7.4, 22.52], [-3.34, -9.85, 24.6], [-3.35, -7.08, 24.65], [-8.31, -7.46, 25.55], [-8.29, -9.34, 25.65], [-8.33, -6.9, 27.34], [-8.34, -5.03, 27.54], [-3.39, -9.68, 28.11], [-3.38, -7.65, 28.27], [-4.01, -1.73, 53.0], [-5.1, -3.71, 52.26], [-5.1, -3.71, 49.91], [-6.18, -1.74, 49.15], [-6.17, -1.74, 46.8], [-3.94, -1.74, 46.03], [-3.95, -1.74, 43.68], [-5.05, -3.71, 42.91], [-5.06, -3.71, 40.56], [-6.15, -1.74, 39.79], [-6.17, -1.74, 37.44], [-3.94, -1.74, 36.67], [-3.91, -1.76, 34.34], [-5.01, -3.75, 33.67], [-5.04, -3.65, 31.37], [-5.96, -1.66, 30.68], [-4.02, -1.73, 54.49], [-7.33, -3.71, 53.0], [-8.42, -5.68, 52.26], [-8.42, -5.68, 49.91], [-2.86, -3.71, 49.15], [-2.85, -3.71, 46.8], [-7.26, -3.71, 46.03], [-7.28, -3.71, 43.68], [-8.37, -5.68, 42.91], [-8.38, -5.68, 40.56], [-2.83, -3.71, 39.79], [-2.85, -3.71, 37.44], [-7.26, -3.71, 36.67], [-7.27, -3.65, 34.33], [-8.33, -5.64, 33.68], [-8.35, -5.73, 31.37], [-3.04, -4.19, 30.3], [-7.34, -3.71, 54.49], [-7.33, -7.65, 53.0], [-8.42, -9.63, 52.26], [-8.42, -9.63, 49.91], [-2.86, -7.66, 49.15], [-2.85, -7.66, 46.8], [-7.26, -7.66, 46.03], [-7.28, -7.66, 43.68], [-8.37, -9.63, 42.91], [-8.38, -9.63, 40.56], [-2.83, -7.66, 39.79], [-2.85, -7.66, 37.44], [-7.26, -7.66, 36.67], [-7.24, -7.63, 34.34], [-8.32, -9.63, 33.7], [-8.26, -9.62, 31.42], [-2.65, -7.7, 30.73], [-7.34, -7.65, 54.49], [-4.01, -5.68, 53.0], [-5.1, -7.66, 52.26], [-5.1, -7.66, 49.91], [-6.18, -5.68, 49.15], [-6.17, -5.68, 46.8], [-3.94, -5.68, 46.03], [-3.95, -5.68, 43.68], [-5.05, -7.66, 42.91], [-5.06, -7.66, 40.56], [-6.15, -5.68, 39.79], [-6.17, -5.68, 37.44], [-3.94, -5.68, 36.67], [-3.95, -5.74, 34.32], [-5.08, -7.64, 33.39], [-5.06, -7.58, 30.95], [-6.38, -5.19, 30.25], [-4.02, -5.68, 54.49], [-4.01, -9.63, 53.0], [-1.78, -1.73, 52.26], [-1.77, -1.74, 49.91], [-6.18, -9.63, 49.15], [-6.17, -9.63, 46.8], [-3.94, -9.63, 46.03], [-3.95, -9.63, 43.68], [-1.73, -1.74, 42.91], [-1.74, -1.74, 40.56], [-6.15, -9.63, 39.79], [-6.17, -9.63, 37.44], [-3.94, -9.63, 36.67], [-3.98, -9.63, 34.23], [-1.74, -1.75, 33.38], [-1.74, -1.87, 30.94], [-6.24, -9.66, 30.24], [-4.02, -9.63, 54.49]], "largest_force_eV_per_A": 0.05}, "spins_of_the_dangling_bonds": ["from a start with opposed spins, and in our DFT code's spheres, the 5 atoms with dangling bonds on Si's joining face keep 0.23 to 0.24 µB, of both signs, when it's bare, and next to none in the joined cell", "spin on the dangling bonds of its joining face lowers Si's bare slab by 0.19 J/m², once it's relaxed again", "starting the dangling bonds with spin lowers the joined cell by next to nothing"], "notes_on_the_results": {"warnings": ["Alone, the slab of Si isn't fully reconstructed, and only its spins keep states out of the depths of its gap. Its bare levels, the dipole and the work may therefore be far from a real surface's, and so may the line-up where the crystals hardly bond.", "The slab of ScAlN₂ carries a field, by which its levels are put 0.31 eV lower at the interface than in its middle. The values are less sure for that.", "The joined cell has next to no gap in r²SCAN, so the offsets depend on how the states there are filled.", "The dangling bonds' spins were started only in the collinear ways that the method names, on structures that were found without them. r²SCAN often favours magnetism too much, and the real face may have none."]}, "run_times": ["structure search with the learned potential PET-MAD and D3 (213 atoms): 314 s on 16 vCPUs (Intel Xeon).", "r²SCAN+rVV10 potentials and edges of a bulk crystal in our DFT code, 2 runs (2 to 8 atoms): 4 to 5 s each on 16 vCPUs (AMD EPYC, Intel Xeon).", "HSE06 band edges of a bulk crystal in our DFT code, 2 runs (2 to 8 atoms): 5 to 6 s each on 16 vCPUs (AMD EPYC, Intel Xeon).", "r²SCAN+rVV10 relaxation of a slab in our DFT code, 3 runs (85 to 213 atoms): 81 to 1,270 s each on 16 vCPUs (AMD EPYC, Intel Xeon).", "r²SCAN+rVV10 single point of a slab in our DFT code, 3 runs (85 to 213 atoms): 29 to 235 s each on 16 vCPUs (AMD EPYC, Intel Xeon).", "r²SCAN+rVV10 single point of a slab, from further starts of its spins, in our DFT code, 4 runs (85 to 213 atoms): 45 to 495 s each on 16 vCPUs (AMD EPYC, Intel Xeon).", "r²SCAN+rVV10 relaxation of a slab, from further starts of its spins, in our DFT code (85 atoms): 373 s on 16 vCPUs (Intel Xeon).", "HSE06 band edges of ScAlN₂, at listed points and over the zone, in our DFT code (8 atoms): 7 s on 16 vCPUs (Intel Xeon).", "HSE06 band edges of Si, at listed points and over the zone, in our DFT code (2 atoms): 7 s on 16 vCPUs (AMD EPYC)."]}